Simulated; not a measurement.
{"formula": "Bi7Sb3", "space_group": "R3m", "property": "orbital make-up of the electronic states", "method": {"name": "r²SCAN+rVV10, with Löwdin's projections of the states", "program": "our DFT code", "known_error": "In our tests on 61 crystals, our DFT code and VASP agreed within 0.05 eV on a centre and 1 point on a share nine times in ten, but another choice of orbitals often changes a share by 10 to 60% of itself, and typically moves a centre by 0.1 eV, or by 0.3 for an early metal's d and 0.7 for a metal's p."}, "notes": ["Our DFT code projects the states on free atoms' orbitals, made orthogonal by Löwdin's method, and our own script averages over energy, so counts and shares are approximate.", "A shell's centre is the mean energy of the middle 80% of its filled states, over all its element's atoms, and its marks are the means around their 10% and 90% points. Its count includes its share of the bonds, so a formally empty shell has one too.", "Energies are from the Fermi level, and states are counted down to −17 eV. A shell may have gaps between its marks, so its centre is a mean and needn't be a level. Weight in a distant band can pull a mark far out, and the centre too.", "Densities of states are of both spins, and are converged to about 5%, except beside narrow peaks and in dips. Those at the Fermi level are averaged over about 0.1 eV, so beside a steep edge they take in its tail.", "The rest of the states lies in shells that aren't named, such as most elements' outer s, or in no orbital, as between the atoms.", "These states are calculated without spin–orbit coupling, which would split Bi 6p and Sb 5p."], "values": {"filled_shells": {"Bi 6s": {"electrons_per_atom": 1.9, "centre_eV": -10.94, "lower_mark_eV": -12.7, "upper_mark_eV": -6.2}, "Bi 6p": {"electrons_per_atom": 3.1, "centre_eV": -2.77, "lower_mark_eV": -7.4, "upper_mark_eV": -0.9}, "Sb 5s": {"electrons_per_atom": 1.8, "centre_eV": -9.17, "lower_mark_eV": -12.1, "upper_mark_eV": -4.6}, "Sb 5p": {"electrons_per_atom": 3.2, "centre_eV": -2.85, "lower_mark_eV": -7.2, "upper_mark_eV": -1.1}}, "states_at_the_fermi_level_per_eV_per_atom": 0.088, "mean_states_per_eV_per_atom_in_ranges_from_the_fermi_level": {"−1.5 to 0 eV": 0.47, "−0.3 to 0 eV": 0.19, "0 to 0.3 eV": 0.059, "0 to 1.5 eV": 0.47}, "shares_at_the_fermi_level_percent": {"Bi 6p": 64, "Sb 5p": 20, "Bi 6s": 9, "Sb 5s": 5, "the rest": 2}, "states_at_the_fermi_level_per_eV_per_atom_of_its_element": {"Bi 6s": 0.011, "Bi 6p": 0.08, "Sb 5s": 0.015, "Sb 5p": 0.057}}, "structure": {"cell": {"a": 4.466, "c": 59.379}, "sites": [["Bi", "3a", 0, 0, 0], ["Bi", "3a", 0, 0, 0.0924], ["Bi", "3a", 0, 0, 0.1994], ["Bi", "3a", 0, 0, 0.292], ["Bi", "3a", 0, 0, 0.5978], ["Bi", "3a", 0, 0, 0.6943], ["Bi", "3a", 0, 0, 0.8009], ["Sb", "3a", 0, 0, 0.3998], ["Sb", "3a", 0, 0, 0.4935], ["Sb", "3a", 0, 0, 0.892]], "relaxed_in": "r²SCAN+rVV10", "starting_structure": "a guess, made by putting other elements into another crystal's structure, and relaxing or resizing it with learned potentials"}, "ground_state": {"method": "r²SCAN+rVV10", "program": "our DFT code", "energy_above_hull_meV_per_atom": 12, "magnetic_order": "none"}, "notes_on_the_results": {"notes": ["Within 1.5 eV of the Fermi level the density of states, per eV and atom and averaged over about 0.1 eV, is highest (0.79) at the lower end of that range. Within 1.5 eV of the Fermi level it is lowest (0.038) at +0.10 eV."]}, "run_times": {"this_property": ["Our DFT code, r²SCAN+rVV10 single point with density of states (10 atoms, 9×9×9 k-mesh, 17×17×17 k-mesh for the density of states): 3.2 min on 16 vCPUs (AMD EPYC)."]}}